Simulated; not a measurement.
{"title": "Electromigration barriers: the Zr interstitial in Zr2Si", "crystal": {"formula": "Zr2Si", "structure": "CuAl2 type", "space group": "I4/mcm (140)", "r²SCAN conventional cell's edges in Å, and its angles": [6.629, 6.629, 5.298, 90.0, 90.0, 90.0]}, "method": "Plane-wave PAW DFT in our DFT code, in a periodic cell of 96 sites, at the perfect crystal's lattice at 0 K, with no spin–orbit coupling or zero-point energy. The learned potential PET-MAD proposed the starting structures, and gives none of the values. Structures and vibrations are r²SCAN's, without spin, with 0.25 eV of Gaussian smearing and k-points about 0.24 Å⁻¹ apart. Energies are single points on an interpolated mesh that is three times as fine, extrapolated from 0.15 eV of smearing to none, each with a search for lower electronic and magnetic states at 0.34 Å⁻¹. PBEsol and RPBE take those structures, scaled to their own volumes of the crystal. The smooth cutoff's middle is 360 eV in r²SCAN and 360 eV in the others. Each energy is corrected to zero pressure, by r²SCAN's stress and bulk modulus. The vibrations of the saddle of hop 2, the saddle of hop 4, the saddle of hop 5 and the saddle of hop 7 were run separately, in 12 minutes on an H100, and aren't among its listed runs.", "lab_check": "This method missed its lab check. The main method differed from the measured values of 12 energies of vacancies' formation and migration by 12% on average; 5 elements' activation energies of self-diffusion by 3% on average; 5 elements' diffusion coefficients at high temperatures by a factor of 6.9 on average (all too low); 7 tracers' activation energies in compounds by 27% on average (5 too high); and 4 tracers' diffusion coefficients in compounds by a factor of 110 on average (all too low). Those are in Al, Co, Cu, Mo, MoSi2, Ni2Si, Ni3Al, NiAl, TiAl and W, and we found no firm value for Ru, Rh or Ir. Only the compounds' tracers were outside our limits. Compounds were taken as exactly stoichiometric, though a slight excess of one element can move their energies by more than these misses.", "our_tests": "In r²SCAN, in five or six crystals of high symmetry, cells of over twice the size moved 24 single defects' formation energies by 2% on average (0.13 eV at most), and 10 vacancies' barriers by 2% (0.08 eV). One of those cells' 9 searches for an interstitial missed its lowest form, by 0.2 eV. Denser k-points moved such energies by under 1% on average, and prefactors by up to threefold. A second search, on another potential, repeated 20 of 20 defects' barriers, and VASP's single points differed on 13 by under 1% on average (0.04 eV at most). A search can still miss a lower form or route. ", "about": "As this defect travels it carries 1 Zr atom with it. A migration barrier is the highest saddle of the lowest route found on which the defect advances without end, over the lowest form that has the same atoms, which needn't lie on that route. How much it carries depends on its number too, so the activation energy adds its formation energy, with atoms taken from or given to the bulk. That is an effective energy at 300 °C, with the chemical potentials that the bulk's single defects set at the exact composition. Rates are from classical harmonic transition-state theory, with the forms in equilibrium with each other, and are poor for barriers under about 0.15 eV. All methods use r²SCAN's vibrations of all the free atoms, in which any mode under 1.0 THz counts as that, but for a saddle's unstable one. Diffusion is that of a walk on the listed hops. A hop with no prefactor of its own takes that of r²SCAN's limiting one, and a form with no vibrations of its own takes the entropy of r²SCAN's lowest. The walk's count of parallel paths can be threefold off. The temperatures stand for a working chip, an accelerated test and the hottest step in making its wiring, at zero pressure. The current's force isn't calculated here. Lengths are in Å, volumes in Å³, charges in e and moments in μB. Bader charges are rough, and are left out where the program found their basins unstable.", "search": {"about": "The potential tried the extra atom's hops, alone and in exchange with a neighbour. The defect could have at most two further misplaced atoms or empty sites, within about 5 Å. It sought no saddle over 7 eV. r²SCAN screened the likely hops by single points, and refined the lowest routes by climbing-image elastic bands.", "on the potential": {"forms": 7, "elastic bands": 861}, "in r²SCAN": {"single points": 21, "relaxations": 9, "elastic bands": 15}}, "effective formation energy of its lowest form, eV": {"r²SCAN": 6.29, "PBEsol": 5.86, "RPBE": 6.03, "spread": "0.43 eV, or 7% of their mean size"}, "supercell": [[0.0, 13.2574, 0.0], [-13.2574, 0.0, 0.0], [-6.6287, 6.6287, 10.5964]], "perfect crystal, in r²SCAN": {"Si": {}, "Zr": {}}, "forms, with energies over each method's lowest": [{"form": 1, "energy, eV": {"r²SCAN": 0.0, "PBEsol": 0.0, "RPBE": 0.0}, "in r²SCAN": {"parts": [{"part": "Zr interstitial", "neighbours": {"Zr": "3 at 2.48, 2 at 2.85", "Si": "4 at 2.82"}}], "other atoms far off any site, with that distance": [["Zr", 0.63]], "structure": {"elements, in order": "Si32Zr65", "positions": [[-6.6433, 13.2487, 1.3218], [-6.6169, 13.2703, 3.9639], [-13.2664, 13.2646, 1.3213], [-13.2569, 13.2797, 3.9447], [-9.9302, 3.3261, 3.9639], [-9.9366, 16.5971, 6.5942], [-6.6279, 6.651, 1.3533], [-6.6377, 6.6358, 3.9771], [-3.3072, 3.3054, 3.977], [-16.5697, 16.5594, 6.6212], [-13.2456, 6.6416, 1.3343], [-13.272, 6.6201, 3.9765], [-13.3116, 6.531, 6.5392], [-13.3115, 6.531, 9.3555], [-9.9207, 9.9436, 3.9447], [-9.9624, 9.9969, 6.6463], [-6.6411, 6.6308, 6.6213], [-6.6411, 6.6309, 9.2736], [-3.323, 9.9285, 3.9765], [-16.6695, 9.8889, 6.5393], [-16.6695, 9.889, 9.3555], [-9.9518, 3.2998, 1.3218], [-13.2035, 13.238, 6.6465], [-13.2032, 13.2378, 9.248], [-9.9626, 9.9974, 9.2478], [-3.292, 3.3151, 1.3533], [-6.6034, 13.2639, 6.5942], [-6.6033, 13.2638, 9.3005], [-16.5696, 16.5594, 9.2736], [-9.9359, 9.9341, 1.3212], [-9.9367, 16.5972, 9.3005], [-3.3015, 9.9549, 1.3343], [-4.3682, 1.0428, 0.0396], [-5.5796, 2.2674, 2.6504], [-4.3618, 12.21, 2.6492], [-12.2401, 4.3606, 0.0221], [-11.0103, 1.022, 0.0098], [-12.2121, 2.273, 2.6465], [-10.9826, 12.2179, 2.6321], [-8.8986, 7.6731, 2.6491], [-7.6757, 4.3635, 2.6504], [-8.9001, 5.5965, 5.2961], [-7.6506, 15.5499, 5.2684], [-5.5825, 10.9604, 0.0221], [-4.3386, 7.7121, 0.0479], [-5.5834, 8.9018, 2.6519], [-4.3538, 5.5893, 2.6664], [-2.2639, 7.6792, 2.6495], [-14.2987, 4.3597, 2.6519], [-15.5498, 5.5614, 5.2886], [-14.299, 15.5101, 5.3009], [-12.2067, 10.9938, -0.0066], [-10.9751, 7.6716, 0.0023], [-12.2082, 8.896, 2.6479], [-10.9905, 5.5813, 2.6492], [-12.1835, 11.0169, 5.1061], [-10.9969, 7.6714, 5.259], [-12.1436, 8.4291, 7.9476], [-11.0215, 5.553, 7.9473], [-8.8926, 14.3079, 2.6488], [-7.67, 10.9884, 2.6465], [-8.8598, 12.2331, 5.2503], [-7.6903, 8.9014, 5.3008], [-5.6113, 10.9893, 5.2762], [-4.3817, 7.6507, 5.2886], [-5.6176, 8.8849, 7.9474], [-17.6303, 5.5702, 7.9473], [-2.27, 14.3019, 2.6491], [-14.3045, 10.9923, 2.6479], [-15.5291, 12.2036, 5.259], [-14.2933, 8.9072, 5.3368], [-15.5143, 14.3079, 7.9473], [-14.7714, 11.0569, 7.9476], [-8.9003, 5.5749, 0.0395], [-7.6647, 2.2783, -0.0385], [-12.2112, 4.3317, 5.2762], [-10.9674, 14.3407, 5.2503], [-12.1893, 15.545, 7.9473], [-10.545, 12.6553, 7.9474], [-8.7406, 14.4599, 7.9475], [-7.6554, 11.0112, 7.9473], [-2.231, 5.6044, 0.048], [-1.0618, 2.2728, -0.0025], [-5.578, 4.3651, 5.3051], [-4.3466, 14.3004, 5.2961], [-5.5694, 15.5278, 7.9474], [-17.6475, 12.179, 7.9473], [-15.5427, 7.6577, 7.9475], [-14.3156, 17.5829, 7.9474], [-8.9211, 12.1902, 0.0098], [-7.6703, 8.8813, -0.0025], [-8.8926, 7.6862, 7.9473], [-7.6727, 17.631, 7.9473], [-2.2715, 12.2254, 0.0022], [-1.0218, 8.9212, 0.0298], [-5.5549, 4.3881, 0.1922], [-5.6677, 4.2753, -2.6494]]}}}, {"form": 2, "energy, eV": {"r²SCAN": 0.44, "PBEsol": 0.37, "RPBE": 0.37}, "in r²SCAN": {"parts": [{"part": "Zr interstitial", "neighbours": {"Zr": "1 at 2.30, 1 at 2.63, 2 at 2.79, 1 at 3.13", "Si": "2 at 2.67, 2 at 2.88"}}], "dumbbell": "Zr and Zr share Zr's site, 2.30 Å apart along about ⟨1-11⟩.", "other atoms far off any site, with that distance": [["Zr", 1.13]]}}], "hops, with energies likewise": [{"hop": 1, "from form": 1, "to form": 1, "moves": ["Zr goes 1.6 Å, from Zr's site to off the sites", "Zr goes 1.5 Å, from off the sites to Zr's site"], "saddle, eV": {"r²SCAN": 0.36, "PBEsol": 0.29, "RPBE": 0.25}, "r²SCAN Vineyard prefactor from form 1, THz": 5.0}, {"hop": 2, "from form": 1, "to form": 2, "moves": ["Zr goes 1.58 Å along about ⟨21-1⟩"], "saddle, eV": {"r²SCAN": 0.5, "PBEsol": 0.41, "RPBE": 0.42}, "r²SCAN Vineyard prefactor from form 1, THz": 12.0, "note": "To within 0.15 Å, its saddle is also that of this hop in another orientation, and they share its rate in the diffusion."}, {"hop": 3, "from form": 1, "to form": 1, "moves": ["Zr goes 2.46 Å along about ⟨001⟩, from Zr's site to off the sites", "Zr goes 2.46 Å along about ⟨001⟩, from off the sites to Zr's site"], "saddle, eV": {"r²SCAN": 0.56, "PBEsol": 0.54, "RPBE": 0.5}, "r²SCAN Vineyard prefactor from form 1, THz": 1.0}, {"hop": 4, "from form": 1, "to form": 1, "moves": ["Zr goes 2.7 Å, from off the sites to Zr's site", "Zr goes 1.82 Å along about ⟨110⟩, from Zr's site to off the sites"], "saddle, eV": {"r²SCAN": 0.55, "PBEsol": 0.54, "RPBE": 0.52}, "r²SCAN Vineyard prefactor from form 1, THz": 37.0, "note": "To within 0.15 Å, its saddle is also that of hops 5, 6 and 7, and they share its rate in the diffusion."}, {"hop": 5, "from form": 1, "to form": 2, "moves": ["Zr goes 2.28 Å, from Zr's site to off the sites", "Zr goes 1.76 Å along about ⟨110⟩, from off the sites to Zr's site", "Zr goes 1.15 Å along about ⟨2-21⟩, from Zr's site to off the sites"], "saddle, eV": {"r²SCAN": 0.55, "PBEsol": 0.54, "RPBE": 0.52}, "r²SCAN Vineyard prefactor from form 1, THz": 37.0, "note": "To within 0.15 Å, its saddle is also that of hops 4, 6 and 7, and they share its rate in the diffusion."}, {"hop": 6, "from form": 1, "to form": 1, "moves": ["Zr goes 3.45 Å along about ⟨11-2⟩, from Zr's site to off the sites", "Zr goes 1.86 Å along about ⟨110⟩, from off the sites to Zr's site"], "saddle, eV": {"r²SCAN": 0.55, "PBEsol": 0.54, "RPBE": 0.52}, "r²SCAN Vineyard prefactor from form 1, THz": 37.0, "note": "To within 0.15 Å, its saddle is also that of hops 4, 5 and 7, and they share its rate in the diffusion."}, {"hop": 7, "from form": 2, "to form": 2, "moves": ["Zr goes 1.62 Å along about ⟨102⟩", "Zr goes 1.04 Å along about ⟨221⟩, from Zr's site to off the sites", "Zr goes 1.04 Å along about ⟨2-21⟩, from off the sites to Zr's site"], "saddle, eV": {"r²SCAN": 0.55, "PBEsol": 0.54, "RPBE": 0.52}, "r²SCAN Vineyard prefactor from form 1, THz": 37.0, "note": "To within 0.15 Å, its saddle is also that of hops 4, 5 and 6, and they share its rate in the diffusion."}], "directions": {"in the basal plane": {"the hops in one period of r²SCAN's route, each in some orientation and sense": [1, 1], "limiting hop": {"r²SCAN": 1, "PBEsol": 1, "RPBE": 1}, "migration barrier, eV": {"r²SCAN": 0.36, "PBEsol": 0.29, "RPBE": 0.25, "spread": "0.11 eV, or 37% of their mean size"}, "activation energy, with its formation, eV": {"r²SCAN": 6.65, "PBEsol": 6.16, "RPBE": 6.28, "spread": "0.49 eV, or 8% of their mean size"}, "r²SCAN migration volume": 1.7, "rates": {"r²SCAN unstable mode, i THz": 1.7, "r²SCAN Vineyard prefactor from form 1, in the fixed cell, THz": 5.0, "prefactor with thermal expansion, as used, THz": 7.4, "log10 of the passages over one such saddle each way, per second, over the number of defects in the lowest form": {"100 °C": {"r²SCAN": 8.1, "PBEsol": 8.9, "RPBE": 9.5, "spread": 1.4}, "300 °C": {"r²SCAN": 9.7, "PBEsol": 10.3, "RPBE": 10.7, "spread": 1.0}, "400 °C": {"r²SCAN": 10.2, "PBEsol": 10.7, "RPBE": 11.0, "spread": 0.8}}}, "log10 of the defect's own diffusion coefficient at 300 °C, in cm²/s": {"r²SCAN": -5.2, "PBEsol": -4.6, "RPBE": -4.2}, "limiting saddle, in r²SCAN": {"moving atoms": [{"element": "Zr", "off the straight line": 0.16, "neighbours": {"Zr": "1 at 2.39, 1 at 2.44, 1 at 2.86, 2 at 2.95", "Si": "2 at 2.96"}}, {"element": "Zr", "off the straight line": 0.06, "neighbours": {"Zr": "1 at 2.39, 1 at 2.70, 3 at 2.88", "Si": "2 at 2.67, 2 at 2.86"}}], "structure": {"elements, in order": "Si32Zr65", "positions": [[-6.6518, 13.2455, 1.3378], [-6.6358, 13.2503, 3.9837], [-13.2607, 13.2582, 1.3308], [-13.2763, 13.2667, 3.944], [-9.9436, 3.3418, 3.9432], [-9.9688, 16.5936, 6.6136], [-6.6476, 6.6379, 1.3543], [-6.632, 6.6295, 3.9675], [-3.3139, 3.313, 3.9803], [-16.5695, 16.5703, 6.6051], [-13.2645, 6.6216, 1.3146], [-13.2805, 6.6168, 3.9604], [-13.2862, 6.5894, 6.5721], [-13.2862, 6.5894, 9.3227], [-9.9335, 9.92, 3.9628], [-9.9045, 9.8252, 6.4986], [-6.6326, 6.6303, 6.6233], [-6.6326, 6.6303, 9.2714], [-3.3234, 9.9417, 3.9802], [-16.6084, 9.9266, 6.6097], [-16.6084, 9.9265, 9.285], [-9.9521, 3.3129, 1.3181], [-13.2299, 13.2561, 6.6596], [-13.2299, 13.256, 9.2351], [-9.9046, 9.8253, 9.396], [-3.3048, 3.2914, 1.3355], [-6.5753, 13.2415, 6.5652], [-6.5753, 13.2415, 9.3296], [-16.5695, 16.5702, 9.2897], [-9.9426, 9.9416, 1.3181], [-9.9687, 16.5938, 9.2815], [-3.3149, 9.9707, 1.3552], [-4.3761, 0.9955, 0.0444], [-5.5854, 2.2593, 2.6558], [-4.3698, 12.2109, 2.6627], [-12.2232, 4.3545, -0.0045], [-11.0045, 1.0432, 0.0011], [-12.223, 2.2805, 2.6365], [-10.9926, 12.2079, 2.6471], [-8.9016, 7.6693, 2.6411], [-7.6802, 4.3624, 2.6446], [-8.8947, 5.5943, 5.2816], [-7.6586, 15.5533, 5.2308], [-5.5917, 10.9908, 0.0267], [-4.3977, 7.7446, 0.1155], [-5.5943, 8.9092, 2.6618], [-4.3639, 5.5793, 2.6512], [-2.2769, 7.6747, 2.6428], [-14.3163, 4.3618, 2.6344], [-15.547, 5.5812, 5.2827], [-14.3134, 15.5236, 5.2844], [-12.2046, 11.0016, -0.0059], [-10.9692, 7.6706, 0.0102], [-12.214, 8.888, 2.6425], [-10.9985, 5.5821, 2.6355], [-12.2243, 10.9787, 5.1593], [-11.0047, 7.6241, 5.2539], [-12.2075, 8.6764, 7.9473], [-11.0145, 5.5808, 7.9474], [-8.9057, 14.3034, 2.6556], [-7.6876, 10.9905, 2.6639], [-8.933, 12.2351, 5.3066], [-7.6632, 8.8851, 5.2906], [-5.5945, 10.9832, 5.3027], [-4.3757, 7.672, 5.2972], [-5.6169, 8.9057, 7.9473], [-17.6228, 5.5786, 7.9474], [-2.2729, 14.2981, 2.6572], [-14.3089, 10.9912, 2.6537], [-15.5314, 12.2065, 5.292], [-14.3229, 8.8808, 5.3072], [-15.5204, 14.3089, 7.9473], [-14.4558, 10.9699, 7.9473], [-8.9027, 5.5778, 0.0063], [-7.6942, 2.2522, -0.0088], [-12.2204, 4.3621, 5.2716], [-11.0264, 14.3732, 5.1828], [-12.3433, 15.7041, 7.9474], [-10.5683, 13.4664, 7.9473], [-8.4392, 14.6641, 7.9476], [-7.7733, 11.0421, 7.9473], [-2.3044, 5.6066, -0.0085], [-1.0346, 2.2564, 0.0076], [-5.5759, 4.3729, 5.3042], [-4.3405, 14.2994, 5.2881], [-5.523, 15.5264, 7.9473], [-17.6145, 12.2035, 7.9474], [-15.5375, 7.663, 7.9474], [-14.3503, 17.6469, 7.9474], [-8.9183, 12.2098, 0.0156], [-7.6847, 8.8949, 0.0139], [-8.9016, 7.6484, 7.9474], [-7.684, 17.6543, 7.9473], [-2.266, 12.2232, 0.0168], [-1.0298, 8.9247, 0.0675], [-5.5956, 4.3501, 0.139], [-4.9596, 4.6774, -2.6492]]}}}, "along c": {"the hops in one period of r²SCAN's route, each in some orientation and sense": [6], "limiting hop": {"r²SCAN": 6, "PBEsol": 6, "RPBE": 3}, "migration barrier, eV": {"r²SCAN": 0.55, "PBEsol": 0.54, "RPBE": 0.5, "spread": "0.05 eV, or 9% of their mean size"}, "activation energy, with its formation, eV": {"r²SCAN": 6.84, "PBEsol": 6.4, "RPBE": 6.54, "spread": "0.44 eV, or 7% of their mean size"}, "r²SCAN migration volume": 1.2, "rates": {"r²SCAN unstable mode, i THz": 1.7, "r²SCAN Vineyard prefactor from form 1, in the fixed cell, THz": 37.0, "modes too soft to be harmonic, which count as 1.0 THz, with a slightly unstable one negative": [0.5, 0.5], "prefactor with thermal expansion, as used, THz": 49.0, "prefactor in a method with another limiting hop or lowest form, from r²SCAN's vibrations of those, with thermal expansion, as used, THz": {"RPBE": 1.8}, "log10 of the passages over one such saddle each way, per second, over the number of defects in the lowest form": {"100 °C": {"r²SCAN": 6.3, "PBEsol": 6.4, "RPBE": 5.4, "spread": 1.0}, "300 °C": {"r²SCAN": 8.9, "PBEsol": 8.9, "RPBE": 7.8, "spread": 1.1}, "400 °C": {"r²SCAN": 9.6, "PBEsol": 9.6, "RPBE": 8.5, "spread": 1.1}}}, "log10 of the defect's own diffusion coefficient at 300 °C, in cm²/s": {"r²SCAN": -6.5, "PBEsol": -6.4, "RPBE": -6.2}, "limiting saddle, in r²SCAN": {"moving atoms": [{"element": "Zr", "off the straight line": 0.2, "neighbours": {"Zr": "4 at 2.49"}}, {"element": "Zr", "off the straight line": 0.33, "neighbours": {"Zr": "1 at 2.49, 1 at 2.78, 3 at 3.20", "Si": "2 at 2.69, 2 at 2.88"}}], "structure": {"elements, in order": "Si32Zr65", "positions": [[-6.6217, 13.2643, 1.3054], [-6.5605, 13.2843, 3.9103], [-13.268, 13.2469, 1.3057], [-13.3288, 13.2271, 3.9111], [-9.9165, 3.3821, 3.9109], [-9.9449, 16.5678, 6.6193], [-6.6396, 6.6355, 1.3368], [-6.6289, 6.6256, 3.9743], [-3.3174, 3.3142, 3.9744], [-16.5737, 16.5766, 6.6194], [-13.2507, 6.6182, 1.3365], [-13.2611, 6.628, 3.9744], [-13.2662, 6.6268, 6.6193], [-13.261, 6.6256, 9.2643], [-9.9737, 9.8712, 3.9106], [-9.9449, 9.9442, 6.6194], [-6.6238, 6.6268, 6.6194], [-6.6289, 6.6281, 9.2643], [-3.315, 9.9394, 3.9744], [-16.5737, 9.9343, 6.6194], [-16.575, 9.9394, 9.2644], [-9.9364, 3.3212, 1.3056], [-13.2569, 13.2555, 6.6194], [-13.3294, 13.2844, 9.3282], [-9.9163, 9.8715, 9.328], [-3.3075, 3.3037, 1.3367], [-6.6334, 13.2555, 6.6193], [-6.5612, 13.2271, 9.3277], [-16.5726, 16.5716, 9.2643], [-9.9538, 9.9323, 1.3055], [-9.9737, 16.6397, 9.3279], [-3.3248, 9.95, 1.3366], [-4.3614, 1.029, 0.0026], [-5.5784, 2.2732, 2.641], [-4.3469, 12.2103, 2.6395], [-12.2072, 4.352, 0.0012], [-10.9852, 1.0383, -0.0139], [-12.2409, 2.2941, 2.5717], [-10.995, 12.2055, 2.6272], [-8.8998, 7.6576, 2.6396], [-7.6701, 4.3646, 2.6411], [-8.8923, 5.5888, 5.2956], [-7.7167, 15.4837, 5.2981], [-5.5911, 10.9934, 0.0011], [-4.3666, 7.6771, 0.0154], [-5.5727, 8.8833, 2.6517], [-4.3565, 5.5866, 2.6563], [-2.2761, 7.6671, 2.6562], [-14.3171, 4.3703, 2.6517], [-15.5304, 5.5835, 5.297], [-14.3316, 15.5175, 5.2993], [-12.2016, 10.999, -0.0094], [-10.9759, 7.6721, 0.0025], [-12.22, 8.889, 2.6409], [-10.9904, 5.596, 2.6397], [-12.1733, 11.0272, 5.2983], [-10.9978, 7.6653, 5.2957], [-12.207, 8.8688, 7.9394], [-10.9976, 5.5889, 7.943], [-8.8948, 14.3057, 2.627], [-7.6487, 10.9593, 2.5707], [-8.6059, 11.9169, 4.995], [-7.6829, 8.8686, 5.2992], [-5.5579, 10.9935, 5.2992], [-4.3596, 7.6702, 5.297], [-5.5884, 8.899, 7.9431], [-17.617, 5.5835, 7.9417], [-2.2853, 14.3008, 2.6397], [-14.3114, 10.9807, 2.6411], [-15.5354, 12.2028, 5.2957], [-14.3015, 8.899, 5.2957], [-15.5356, 14.3082, 7.943], [-14.3319, 10.9935, 7.9395], [-8.9143, 5.5816, 0.0027], [-7.6884, 2.2547, -0.0094], [-12.2069, 4.3848, 5.2993], [-11.2822, 14.5932, 4.9974], [-12.1732, 15.4838, 7.9405], [-9.9439, 13.2525, 6.6188], [-8.6079, 14.5935, 8.2419], [-7.7164, 11.0269, 7.9404], [-2.2662, 5.5768, 0.0151], [-1.0413, 2.2604, 0.0013], [-5.5885, 4.3546, 5.2956], [-4.3545, 14.3083, 5.2957], [-5.5583, 15.5175, 7.9393], [-17.6121, 12.2028, 7.943], [-15.5303, 7.6702, 7.9418], [-14.3014, 17.612, 7.9431], [-8.9048, 12.2154, -0.0141], [-7.6829, 8.9018, 0.0012], [-8.8922, 7.6653, 7.943], [-7.683, 17.6424, 7.9394], [-2.2709, 12.2248, 0.0026], [-1.0204, 8.9228, 0.0707], [-5.6124, 4.3308, 0.0711], [-4.6549, 5.2891, -2.3533]]}}}}, "for reference, copper's vacancy, calculated alike": {"migration barrier, eV": {"r²SCAN": 0.81, "PBEsol": 0.82, "RPBE": 0.69}, "activation energy, with its formation, eV": {"r²SCAN": 1.96, "PBEsol": 2.07, "RPBE": 1.68}}, "doubts": ["Some of these results are doubtful; see the notes after them."], "notes_on_the_results": {"doubts": ["The potential's search left paths untried or unsettled that might be lower in the basal plane."]}, "run_times": ["r²SCAN relaxation of the crystal, and its stresses in each functional, in our DFT code (6 atoms): 81 s on 16 vCPUs (AMD EPYC).", "r²SCAN relaxation in our DFT code, 2 runs (96 to 97 atoms): 6 to 8 s each on one H200.", "r²SCAN single point, with a search for lower electronic states, in our DFT code, 2 runs (96 to 97 atoms): 17 to 18 s each on one H200.", "PBEsol single point, with a search for lower electronic states, in our DFT code, 2 runs (96 to 97 atoms): 12 to 13 s each on one H200.", "RPBE single point, with a search for lower electronic states, in our DFT code, 2 runs (96 to 97 atoms): 17 s each on one H200.", "r²SCAN vibrations in our DFT code, 2 runs (96 atoms): 10 s each on one H200.", "search for forms and paths on a learned potential (97 atoms): 7,576 s on 16 vCPUs (AMD EPYC).", "r²SCAN single points on proposed structures in our DFT code (97 atoms): 14 s on one H200.", "r²SCAN single points on proposed structures in our DFT code, 3 runs (97 atoms): 74 to 131 s each on 16 vCPUs (AMD EPYC).", "r²SCAN climbing-image elastic band in our DFT code, 3 runs (97 atoms): 252 to 699 s each on 16 vCPUs (AMD EPYC, Intel Xeon, Intel Xeon 6975P-C).", "r²SCAN climbing-image elastic band in our DFT code, 12 runs (97 atoms): 19 to 63 s each on one H100.", "r²SCAN relaxation in our DFT code, 8 runs (97 atoms): 8 to 13 s each on one H100.", "r²SCAN single point, with a search for lower electronic states, in our DFT code, 8 runs (97 atoms): 19 to 22 s each on one H100.", "PBEsol single point, with a search for lower electronic states, in our DFT code, 8 runs (97 atoms): 13 to 17 s each on one H100.", "RPBE single point, with a search for lower electronic states, in our DFT code, 8 runs (97 atoms): 14 to 17 s each on one H100.", "r²SCAN vibrations, for some of the atoms, in our DFT code, 7 runs (97 atoms): 64 to 96 s each on one H100.", "r²SCAN vibrations, for some of the atoms, in our DFT code, 6 runs (97 atoms): 1,550 to 7,712 s each on 16 vCPUs (AMD EPYC, Intel Xeon)."]}